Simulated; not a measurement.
{"formula": "La2RhAg", "space_group": "P2_1/m", "property": "plasma frequency and Fermi velocity", "method": {"name": "r²SCAN", "program": "The DFT code and BoltzTraP2 26.3.1", "known_error": "In our tests on 28 metals, its plasma frequencies missed the measured ones by 13% in the median and were mostly too high, most of all in the magnets Fe and FeSn, at 1.7 and 2.6 times the measured."}, "notes": ["BoltzTraP2 interpolated the bands from 5488 irreducible k-points. The sums over the Fermi surface are at 300 K, without spin–orbit coupling. The plasma frequency is Drude's, unscreened. All electrons are taken to have one mean free path λ, which isn't calculated. Correlations that make electrons heavier are left out."], "values": {"plasma_frequency_eV": 3.35, "rms_fermi_velocity_1e5_m_per_s": 4.01, "resistivity_times_mean_free_path_1e-16_ohm_m2": 19.0, "lowest_plasma_frequency_eV": 2.87, "highest_plasma_frequency_eV": 4.03, "resistivity_times_mean_free_path_along_best_axis_1e-16_ohm_m2": 13.7, "resistivity_times_mean_free_path_along_worst_axis_1e-16_ohm_m2": 23.6}, "structure": {"cell": {"a": 6.117, "b": 4.498, "c": 8.284, "beta": 110.73}, "sites": [["La", "2e", 0.2164, 0.25, 0.1615], ["La", "2e", 0.2478, 0.25, 0.7237], ["Rh", "2e", 0.6969, 0.25, 0.0426], ["Ag", "2e", 0.6564, 0.25, 0.5362]], "relaxed_in": "r²SCAN", "starting_structure": "a guess, made by putting other elements into another crystal's structure, and relaxing or resizing it with learned potentials"}, "ground_state": {"method": "r²SCAN", "program": "dft", "energy_above_hull_meV_per_atom": 0, "magnetic_order": "none"}, "notes_on_the_results": {"notes": ["The plasma frequency is 4.03 eV along b, 3.04 at 16° from the normal to the ab plane and 2.87 at 16° from a, with a root mean square of 3.35. On their own k-mesh, these sums have 0.71 states per eV and atom at the Fermi level.", "The resistivity times λ is 13.7 × 10⁻¹⁶ Ω m² along b, 23.3 at 8° from the normal to the ab plane and 23.6 at 8° from a, with a harmonic mean of 19.0."]}, "run_times": {"this_property": ["r²SCAN single point with band energies, 13 runs (8 atoms, 240 k-points): from 14 s (bands at 104 k-points) to 42 s (bands at 1,372 k-points) on 16 vCPUs (AMD EPYC), summing to 6.3 min.", "BoltzTraP2, band interpolation and Boltzmann transport, 4 runs (8 atoms, 5 bands): from 4 s (104 irreducible k-points) to 16 s (2,032 irreducible k-points) on 4 vCPUs (Intel Xeon), summing to 29 s.", "BoltzTraP2, band interpolation and Boltzmann transport (8 atoms, 5 bands, 5,488 irreducible k-points): 70 s on 32 vCPUs (AMD EPYC).", "Together these used 2.3 vCPU-hours."]}}